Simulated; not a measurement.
{"material": "Cmcm ScGe₂(010) on Cmce P(010)", "family": "metals on semiconductors and insulators", "design": {"substrate": "P", "film": "ScGe2", "fit": 1}, "method": "One abrupt interface between two stoichiometric slabs in vacuum, at 0 K, with the film strained to the substrate. Indices are on the axes of each space group's standard setting. Each crystal was relaxed beforehand in r²SCAN+rVV10 in VASP. The learned potential PET-MAD ranked its faces and endings, and with D3 chose the arrangement, and but for magnetic metals and some other magnets set the film's thinning and inner displacements and each slab's far face, which DFT holds as they are. r²SCAN+rVV10 in our DFT code (PAW, 480 eV, dipole correction) relaxed up to 6 Å on each side of the interface, and the same atoms of each slab alone, for up to three pairs of endings. The values are those of the pair with the highest work of separation less the cost of its two cuts, which is the potential's less what the bare slabs gain in DFT. Band edges are those of the unstrained bulk crystals in HSE06, plus any spin–orbit shift from r²SCAN in VASP, lined up by the atoms' potentials in each slab's middle, and followed to the interface along any field there.", "check_against_measurements": {"summary": "The barriers were compared with published measurements on 249 pairs, whatever face was measured and with a pair's two barriers related by its measured gap, and were 0.45 eV off for electrons and 0.53 for holes (root mean square), with the largest misses on wide gaps. Their differences between two substrates under one metal beat predicting none, though for electrons only narrowly without the gaps of over 5 eV, but those between two metals on one substrate didn't: they were 0.44 eV off against 0.38, though 70% of those measured at 0.2 eV or more had the right sign. The works were compared with those of 62 pairs, mostly from liquid drops on ceramics or glass and then raised by 28% (the median by which the solid metals' calculated surface energies exceed their liquids' measured surface tensions), and were 0.76 J/m² too high on average, most of all on nitrides, SiC and diamond, and their differences were worse than predicting none (1.04 against 0.54 J/m²). The dipole is unchecked. Where two metals' barriers were calculated to differ by 0.65 eV or more, the measured difference was typically a third of that, so a ranking of metals is the calculation's, and may not hold in real contacts. The 25 electron barriers that were calculated at 0.6 eV or less, with 1.5 eV or more for holes, were 0.5 eV too low on average. About a fifth of the library was added after this comparison: most of its magnets, ordered alloys and semimetals, every crystal of over 24 atoms, and those with Pr, Nd or a noble gas. Eleven electron barriers with those metals, seven of them Cr's, were then 0.77 eV off, or 0.43 without Cr on BN, which was 2.2 eV too low. Three more were stopped unfinished.", "properties": {"electron barrier": {"bar": "missed, with an error in a change of substrate of 0.63 eV, against a bar of 0.40 and 1.31 for predicting no change", "least_change_taken_as_resolved": "0.65 eV"}, "hole barrier": {"bar": "missed, with an error in a change of substrate of 0.80 eV, against a bar of 0.40 and 1.71 for predicting no change", "least_change_taken_as_resolved": "0.8 eV"}}, "failed": {"a barrier's change between two metals on one substrate": "an error of 0.44 eV, against a bar of 0.40 and 0.38 for predicting no change", "work of separation": "an error in a change of 1.04 J/m², against a bar of 0.45 and 0.54 for predicting no change"}}, "known_limit": "Against measurements of liquid metals on crystals with a gap, this method's works of separation did worse than predicting no change. They are those of ideal, clean faces, and can be many times the measured ones, above all on diamond, SiC and nitrides. Our DFT code often warns that a k-mesh, which is shifted off Γ, lacks the crystal's symmetry. For 107 bulk crystals with that warning, the HSE06 gaps were within 0.1 eV of VASP's. Its effect on the slabs is untested.", "warnings": ["Nothing tests how far the two crystals would react in time, or whether this interface could be grown. Other faces, endings or oxygen contents can give very different values."], "caution": "Some of these results are doubtful; see the notes after them.", "substrate": {"formula": "P", "space_group": "Cmce", "lattice_lengths_A": [3.287, 10.659, 4.484], "face": "(010)", "cells_in_the_ending": 1, "outer_planes_before_relaxing": "P₂, P₂ at 2.1 Å", "hse06_gap_eV": 0.39, "r2scan_rvv10_gap_without_spin_orbit_coupling_eV": 0.01, "spin_orbit_coupling_included": false, "bare_ionisation_energy_eV": 4.66, "bare_electron_affinity_eV": 4.27}, "film": {"formula": "ScGe2", "space_group": "Cmcm", "lattice_lengths_A": [3.868, 14.955, 3.777], "face": "(010)", "cells_in_the_ending": 1, "outer_planes_before_relaxing": "Sc, Ge at 0.7 Å, Ge at 2.4 Å", "on_the_relaxed_bare_face": "each element's outermost atom lies at a depth of 0.0 Å for Sc and 0.2 Å for Ge", "note": "The lattice lengths are the unstrained crystal's, and the bare levels the strained film's.", "bare_work_function_eV": 2.91}, "fit": "6 cells of ScGe₂(010) on 6 of P(010), with [100] along [20-1], in 88.4 Å² and 192 atoms; the film is strained by +3.4% and −2.5% in the plane and −0.4% along its normal", "values": {"electron_barrier_eV": 0.17, "hole_barrier_eV": 0.23, "work_of_separation_J_per_m2": 1.18, "shortest_distance_across_A": 2.66, "interface_dipole_eV": -1.52}, "standard_errors": {"electron_barrier_eV": 0.2, "hole_barrier_eV": 0.2, "interface_dipole_eV": 0.2}, "definitions": {"electron_barrier_eV": "The substrate's conduction edge less the Fermi level.", "hole_barrier_eV": "The Fermi level less the substrate's valence edge.", "work_of_separation_J_per_m2": "The energy to part the interface into two relaxed slabs, with the film still strained.", "shortest_distance_across_A": "The shortest distance between an atom of the substrate and one of the film.", "interface_dipole_eV": "How far joining raises the film's levels against the substrate's, from where a common vacuum level puts them.", "standard_errors": "Rough allowances for tied endings, a field in a slab, charge in r²SCAN's bands or a semimetal's gap on the k-mesh. They aren't statistical, and leave out the method's own error."}, "search": ["the learned potential PET-MAD, with D3's dispersion, relaxed 32 placings of 2 pairs of endings, and has a work of separation of 1.48 J/m² for this one", "P ends, before relaxing and in one cell of its face, in P₂, P₂ at 2.1 Å", "ScGe₂ ends, before relaxing and in one cell of its face, in Sc, Ge at 0.7 Å, Ge at 2.4 Å"], "other_endings": ["in the same DFT with ScGe₂ ending in Ge₂, Sc at 2.2 Å, Ge at 2.9 Å, which ranks 0.54 J/m² behind: electron barrier 0.38 eV, hole barrier 0.02 eV, dipole +0.41 eV and work of separation 0.57 J/m², with a bare work function of 5.05 eV for ScGe₂ and Ge–P nearest across (its joined cell's furthest atom, of Ge, moved 0.61 Å; less sure, for charge in r²SCAN's own bands)"], "bonding": "shortest distance across 2.66 Å (Sc–P, the film's atom first); contacts within 1.17 times their covalent radii and 0.7 Å of both atoms' shortest: Sc–P 13.6 per nm² at 2.66–2.94 Å", "structure": {"cell_A": [[6.574, 4.484, 0.0], [-6.574, 8.967, 0.0], [0.0, 0.0, 51.84]], "symbols": "P P P P P P P P P P P P P P P P P P P P P P P P P P P P P P P P P P P P P P P P P P P P P P P P P P P P P P P P P P P P P P P P P P P P P P P P P P P P P P P P P P P P P P P P P P P P P P P P P P P P P P P P P P P P P P P P P P P P P P P P Ge Ge Sc Ge Ge Sc Ge Ge Sc Ge Ge Sc Ge Ge Sc Ge Ge Sc Ge Ge Sc Ge Ge Sc Ge Ge Sc Ge Ge Sc Ge Ge Sc Ge Ge Sc Ge Ge Sc Ge Ge Sc Ge Ge Sc Ge Ge Sc Ge Ge Sc Ge Ge Sc Ge Ge Sc Ge Ge Sc Ge Ge Sc Ge Ge Sc Ge Ge Sc Ge Ge Sc", "substrate_atoms": 120, "positions_from_the_learned_potential_A": [[-1.65, 6.38, 6.71], [-3.3, 4.92, 6.71], [-1.65, 7.16, 8.8], [-3.3, 8.62, 8.8], [-3.29, 6.34, 12.02], [-1.64, 4.87, 12.02], [-3.29, 7.11, 14.13], [-1.64, 8.58, 14.13], [-1.64, 6.34, 17.35], [-3.29, 4.87, 17.35], [-1.64, 7.11, 19.46], [-3.29, 8.58, 19.46], [-3.29, 6.34, 22.68], [-1.64, 4.87, 22.68], [-3.29, 7.11, 24.79], [-1.64, 8.58, 24.79], [-1.67, 6.27, 27.91], [-3.27, 4.75, 27.96], [-1.67, 6.88, 30.08], [-3.24, 8.44, 30.13], [-1.65, 10.86, 6.71], [-3.3, 9.4, 6.71], [-1.65, 11.64, 8.8], [3.28, 4.14, 8.8], [-3.29, 10.82, 12.02], [-1.64, 9.35, 12.02], [3.29, 2.63, 14.13], [4.93, 4.1, 14.13], [-1.64, 10.82, 17.35], [-3.29, 9.35, 17.35], [-1.64, 11.6, 19.46], [3.29, 4.1, 19.46], [-3.29, 10.82, 22.68], [-1.64, 9.35, 22.68], [3.29, 2.63, 24.79], [4.93, 4.1, 24.79], [-1.6, 10.75, 28.02], [-3.27, 9.34, 28.02], [-1.56, 11.52, 30.18], [3.31, 3.96, 30.15], [1.64, 1.89, 6.71], [-0.01, 0.44, 6.71], [1.64, 2.67, 8.8], [-0.01, 4.14, 8.8], [-0.0, 1.85, 12.02], [-4.93, 9.35, 12.02], [0.0, 2.63, 14.13], [1.64, 4.1, 14.13], [1.64, 1.85, 17.35], [-0.0, 0.39, 17.35], [1.64, 2.63, 19.46], [0.0, 4.1, 19.46], [-0.0, 1.85, 22.68], [-4.93, 9.35, 22.68], [0.0, 2.63, 24.79], [1.64, 4.1, 24.79], [1.63, 1.79, 27.95], [0.04, 0.27, 27.92], [1.57, 2.6, 30.1], [-0.09, 4.08, 30.0], [1.64, 6.38, 6.71], [-0.01, 4.92, 6.71], [1.64, 7.16, 8.8], [-0.01, 8.62, 8.8], [-0.0, 6.34, 12.02], [1.64, 4.87, 12.02], [-0.0, 7.11, 14.13], [1.64, 8.58, 14.13], [1.64, 6.34, 17.35], [-0.0, 4.87, 17.35], [1.64, 7.11, 19.46], [0.0, 8.58, 19.46], [-0.0, 6.34, 22.68], [1.64, 4.87, 22.68], [-0.0, 7.11, 24.79], [1.64, 8.58, 24.79], [1.66, 6.25, 28.0], [-0.01, 4.82, 27.86], [1.63, 7.06, 30.15], [-0.08, 8.46, 30.18], [1.64, 10.86, 6.71], [-0.01, 9.4, 6.71], [-4.94, 7.16, 8.8], [-0.01, 13.1, 8.8], [-0.0, 10.82, 12.02], [1.64, 9.35, 12.02], [0.0, 11.6, 14.13], [-4.93, 8.58, 14.13], [1.64, 10.82, 17.35], [-0.0, 9.35, 17.35], [-4.93, 7.11, 19.46], [-0.0, 13.06, 19.46], [-0.0, 10.82, 22.68], [1.64, 9.35, 22.68], [0.0, 11.6, 24.79], [-4.93, 8.58, 24.79], [1.64, 10.65, 28.02], [-0.03, 9.24, 28.02], [-4.96, 7.06, 30.12], [0.03, 13.1, 30.09], [4.92, 6.38, 6.71], [3.28, 4.92, 6.71], [-1.65, 2.67, 8.8], [3.28, 8.62, 8.8], [3.29, 6.34, 12.02], [4.93, 4.87, 12.02], [3.29, 7.11, 14.13], [-1.64, 4.1, 14.13], [4.93, 6.34, 17.35], [3.29, 4.87, 17.35], [-1.64, 2.63, 19.46], [3.29, 8.58, 19.46], [3.29, 6.34, 22.68], [4.93, 4.87, 22.68], [3.29, 7.11, 24.79], [-1.64, 4.1, 24.79], [4.95, 6.19, 27.86], [3.28, 4.77, 28.0], [-1.55, 2.44, 29.99], [3.37, 8.41, 30.1], [0.81, 11.1, 45.13], [-5.19, 9.23, 45.11], [-0.27, 12.6, 42.85], [-0.81, 9.99, 42.31], [-5.2, 9.24, 40.56], [0.83, 11.1, 39.9], [-4.11, 7.74, 37.72], [-0.26, 12.6, 37.67], [-1.9, 11.47, 35.52], [0.85, 11.07, 34.83], [-0.29, 12.57, 33.16], [-4.1, 7.74, 32.66], [-2.47, 8.86, 45.13], [-1.9, 11.47, 45.11], [-3.55, 10.36, 42.85], [-4.1, 7.74, 42.31], [-1.91, 11.48, 40.56], [-2.46, 8.86, 39.9], [-0.82, 9.98, 37.72], [-3.55, 10.35, 37.67], [-5.22, 9.24, 35.51], [-2.48, 8.89, 34.83], [-3.6, 10.36, 33.06], [-0.81, 9.99, 32.38], [5.2, 5.13, 45.13], [-0.81, 3.25, 45.11], [4.12, 6.62, 42.85], [3.57, 4.01, 42.31], [-0.82, 3.26, 40.56], [5.21, 5.13, 39.9], [0.28, 1.76, 37.72], [4.12, 6.62, 37.67], [2.47, 5.5, 35.55], [5.22, 5.15, 34.87], [4.16, 6.68, 33.09], [0.21, 1.63, 32.23], [1.91, 2.88, 45.13], [2.48, 5.49, 45.11], [0.83, 4.38, 42.85], [0.28, 1.77, 42.31], [2.47, 5.5, 40.56], [1.92, 2.88, 39.9], [3.56, 4.0, 37.72], [0.83, 4.38, 37.67], [-0.82, 3.26, 35.49], [1.89, 2.86, 34.83], [0.79, 4.32, 33.09], [3.54, 4.05, 32.78], [3.01, 8.11, 45.13], [-3.0, 6.24, 45.11], [1.92, 9.61, 42.85], [1.38, 7.0, 42.31], [-3.01, 6.25, 40.56], [3.02, 8.11, 39.9], [-1.92, 4.75, 37.72], [1.93, 9.61, 37.67], [0.27, 8.5, 35.52], [3.05, 8.14, 34.83], [1.97, 9.6, 33.06], [-1.83, 4.89, 32.23], [-0.28, 5.87, 45.13], [0.29, 8.48, 45.11], [-1.36, 7.37, 42.85], [-1.91, 4.75, 42.31], [0.28, 8.49, 40.56], [-0.27, 5.87, 39.9], [1.37, 6.99, 37.72], [-1.36, 7.37, 37.67], [-2.98, 6.24, 35.51], [-0.27, 5.85, 34.86], [-1.34, 7.4, 33.15], [1.4, 6.95, 32.77]], "relaxed_positions_A": [[-1.65, 6.38, 6.71], [-3.3, 4.92, 6.71], [-1.65, 7.16, 8.8], [-3.3, 8.62, 8.8], [-3.29, 6.34, 12.02], [-1.64, 4.87, 12.02], [-3.29, 7.11, 14.13], [-1.64, 8.58, 14.13], [-1.64, 6.34, 17.35], [-3.29, 4.87, 17.35], [-1.64, 7.11, 19.46], [-3.29, 8.58, 19.46], [-3.29, 6.34, 22.68], [-1.64, 4.87, 22.68], [-3.29, 7.11, 24.79], [-1.64, 8.58, 24.79], [-1.69, 6.25, 27.97], [-3.27, 4.7, 27.98], [-1.69, 6.86, 30.16], [-3.27, 8.44, 30.1], [-1.65, 10.86, 6.71], [-3.3, 9.4, 6.71], [-1.65, 11.64, 8.8], [3.28, 4.14, 8.8], [-3.29, 10.82, 12.02], [-1.64, 9.35, 12.02], [3.29, 2.63, 14.13], [4.93, 4.1, 14.13], [-1.64, 10.82, 17.35], [-3.29, 9.35, 17.35], [-1.64, 11.6, 19.46], [3.29, 4.1, 19.46], [-3.29, 10.82, 22.68], [-1.64, 9.35, 22.68], [3.29, 2.63, 24.79], [4.93, 4.1, 24.79], [-1.58, 10.79, 28.03], [-3.26, 9.37, 28.0], [-1.57, 11.54, 30.23], [3.3, 4.0, 30.17], [1.64, 1.89, 6.71], [-0.01, 0.44, 6.71], [1.64, 2.67, 8.8], [-0.01, 4.14, 8.8], [0.0, 1.85, 12.02], [-4.93, 9.35, 12.02], [0.0, 2.63, 14.13], [1.64, 4.1, 14.13], [1.64, 1.85, 17.35], [0.0, 0.39, 17.35], [1.64, 2.63, 19.46], [0.0, 4.1, 19.46], [0.0, 1.85, 22.68], [-4.93, 9.35, 22.68], [0.0, 2.63, 24.79], [1.64, 4.1, 24.79], [1.63, 1.84, 27.98], [0.05, 0.29, 27.97], [1.6, 2.6, 30.13], [-0.08, 4.09, 30.06], [1.64, 6.38, 6.71], [-0.01, 4.92, 6.71], [1.64, 7.16, 8.8], [-0.01, 8.62, 8.8], [0.0, 6.34, 12.02], [1.64, 4.87, 12.02], [0.0, 7.11, 14.13], [1.64, 8.58, 14.13], [1.64, 6.34, 17.35], [0.0, 4.87, 17.35], [1.64, 7.11, 19.46], [0.0, 8.58, 19.46], [0.0, 6.34, 22.68], [1.64, 4.87, 22.68], [0.0, 7.11, 24.79], [1.64, 8.58, 24.79], [1.65, 6.26, 27.97], [-0.01, 4.8, 27.91], [1.64, 7.01, 30.17], [-0.07, 8.45, 30.23], [1.64, 10.86, 6.71], [-0.01, 9.4, 6.71], [-4.94, 7.16, 8.8], [-0.01, 13.1, 8.8], [0.0, 10.82, 12.02], [1.64, 9.35, 12.02], [0.0, 11.6, 14.13], [-4.93, 8.58, 14.13], [1.64, 10.82, 17.35], [0.0, 9.35, 17.35], [-4.93, 7.11, 19.46], [0.0, 13.06, 19.46], [0.0, 10.82, 22.68], [1.64, 9.35, 22.68], [0.0, 11.6, 24.79], [-4.93, 8.58, 24.79], [1.62, 10.62, 28.0], [-0.06, 9.2, 28.03], [-4.95, 7.05, 30.1], [0.06, 13.13, 30.16], [4.92, 6.38, 6.71], [3.28, 4.92, 6.71], [-1.65, 2.67, 8.8], [3.28, 8.62, 8.8], [3.29, 6.34, 12.02], [4.93, 4.87, 12.02], [3.29, 7.11, 14.13], [-1.64, 4.1, 14.13], [4.93, 6.34, 17.35], [3.29, 4.87, 17.35], [-1.64, 2.63, 19.46], [3.29, 8.58, 19.46], [3.29, 6.34, 22.68], [4.93, 4.87, 22.68], [3.29, 7.11, 24.79], [-1.64, 4.1, 24.79], [4.95, 6.22, 27.9], [3.29, 4.77, 27.97], [-1.55, 2.44, 30.05], [3.34, 8.42, 30.13], [0.81, 11.11, 45.17], [-5.19, 9.24, 45.15], [-0.27, 12.61, 42.89], [-0.81, 9.99, 42.35], [-5.2, 9.24, 40.6], [0.83, 11.11, 39.94], [-4.11, 7.74, 37.76], [-0.26, 12.6, 37.71], [-1.9, 11.47, 35.54], [0.84, 11.09, 34.9], [-0.28, 12.58, 33.2], [-4.1, 7.75, 32.69], [-2.47, 8.87, 45.17], [-1.9, 11.48, 45.15], [-3.55, 10.37, 42.89], [-4.1, 7.75, 42.35], [-1.91, 11.48, 40.6], [-2.46, 8.87, 39.94], [-0.82, 9.98, 37.76], [-3.55, 10.36, 37.71], [-5.22, 9.24, 35.54], [-2.47, 8.89, 34.9], [-3.57, 10.36, 33.14], [-0.82, 9.99, 32.44], [5.2, 5.13, 45.17], [-0.81, 3.26, 45.15], [4.12, 6.63, 42.89], [3.57, 4.01, 42.35], [-0.82, 3.26, 40.6], [5.21, 5.13, 39.94], [0.28, 1.76, 37.76], [4.12, 6.62, 37.71], [2.47, 5.5, 35.55], [5.22, 5.16, 34.92], [4.14, 6.68, 33.16], [0.22, 1.65, 32.27], [1.91, 2.89, 45.17], [2.48, 5.5, 45.15], [0.83, 4.39, 42.89], [0.28, 1.77, 42.35], [2.47, 5.5, 40.6], [1.92, 2.89, 39.94], [3.56, 4.01, 37.76], [0.83, 4.38, 37.71], [-0.82, 3.26, 35.51], [1.89, 2.86, 34.89], [0.8, 4.32, 33.16], [3.55, 4.04, 32.81], [3.01, 8.12, 45.17], [-3.0, 6.25, 45.15], [1.92, 9.62, 42.89], [1.38, 7.0, 42.35], [-3.01, 6.25, 40.6], [3.02, 8.12, 39.94], [-1.92, 4.75, 37.76], [1.93, 9.61, 37.71], [0.27, 8.51, 35.54], [3.05, 8.15, 34.89], [1.94, 9.62, 33.14], [-1.85, 4.88, 32.27], [-0.28, 5.88, 45.17], [0.29, 8.49, 45.15], [-1.36, 7.38, 42.89], [-1.91, 4.76, 42.35], [0.28, 8.49, 40.6], [-0.27, 5.88, 39.94], [1.37, 7.0, 37.76], [-1.36, 7.37, 37.71], [-2.99, 6.25, 35.54], [-0.28, 5.85, 34.92], [-1.35, 7.4, 33.2], [1.39, 6.96, 32.81]], "largest_force_eV_per_A": 0.02}, "notes_on_the_results": {"warnings": ["r²SCAN all but closes P's gap, so its edges are less sure.", "The Fermi level has reached r²SCAN's own valence band, whose carriers hold it back, so the barriers are less sure. The edges are read just behind the relaxed atoms."]}, "run_times": ["structure search with the learned potential PET-MAD and D3 (192 atoms): 385 s on 16 vCPUs (AMD EPYC).", "r²SCAN+rVV10 potentials and edges of a bulk crystal in our DFT code (4 atoms): 6 s on 16 vCPUs (AMD EPYC).", "HSE06 band edges of a bulk crystal in our DFT code (4 atoms): 7 s on 16 vCPUs (AMD EPYC).", "r²SCAN+rVV10 relaxation of a slab in our DFT code, 5 runs (72 to 192 atoms): 63 to 1,010 s each on 16 vCPUs (AMD EPYC).", "r²SCAN+rVV10 single point of a slab in our DFT code, 2 runs (192 atoms): 227 to 309 s each on 60 vCPUs (Intel Xeon).", "r²SCAN+rVV10 single point of a slab in our DFT code, 3 runs (72 to 120 atoms): 30 to 136 s each on 16 vCPUs (AMD EPYC)."]}